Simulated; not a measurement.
{"material": "Pm-3m ZrRu(100) on Pca2₁ HfO₂(100)", "family": "metals on semiconductors and insulators", "design": {"substrate": "HfO2 Pca2_1", "film": "ZrRu", "fit": 1}, "method": "One abrupt interface between two stoichiometric slabs in vacuum, at 0 K, with the film strained to the substrate. Indices are on the axes of each space group's standard setting. Each crystal was relaxed beforehand in r²SCAN+rVV10 in VASP. The learned potential PET-MAD ranked its faces and endings, and with D3 chose the arrangement, and but for magnetic metals and some other magnets set the film's thinning and inner displacements and each slab's far face, which DFT holds as they are. r²SCAN+rVV10 in our DFT code (PAW, 480 eV, dipole correction) relaxed up to 6 Å on each side of the interface, and the same atoms of each slab alone, for up to three pairs of endings. The values are those of the pair with the highest work of separation less the cost of its two cuts, which is the potential's less what the bare slabs gain in DFT. Band edges are those of the unstrained bulk crystals in HSE06, plus any spin–orbit shift from r²SCAN in VASP, lined up by the atoms' potentials in each slab's middle, and followed to the interface along any field there.", "check_against_measurements": {"summary": "The barriers were compared with published measurements on 249 pairs, whatever face was measured and with a pair's two barriers related by its measured gap, and were 0.45 eV off for electrons and 0.53 for holes (root mean square), with the largest misses on wide gaps. Their differences between two substrates under one metal beat predicting none, though for electrons only narrowly without the gaps of over 5 eV, but those between two metals on one substrate didn't: they were 0.44 eV off against 0.38, though 70% of those measured at 0.2 eV or more had the right sign. The works were compared with those of 62 pairs, mostly from liquid drops on ceramics or glass and then raised by 28% (the median by which the solid metals' calculated surface energies exceed their liquids' measured surface tensions), and were 0.76 J/m² too high on average, most of all on nitrides, SiC and diamond, and their differences were worse than predicting none (1.04 against 0.54 J/m²). The dipole is unchecked. Where two metals' barriers were calculated to differ by 0.65 eV or more, the measured difference was typically a third of that, so a ranking of metals is the calculation's, and may not hold in real contacts. The 25 electron barriers that were calculated at 0.6 eV or less, with 1.5 eV or more for holes, were 0.5 eV too low on average. About a fifth of the library was added after this comparison: most of its magnets, ordered alloys and semimetals, every crystal of over 24 atoms, and those with Pr, Nd or a noble gas. Eleven electron barriers with those metals, seven of them Cr's, were then 0.77 eV off, or 0.43 without Cr on BN, which was 2.2 eV too low. Three more were stopped unfinished.", "properties": {"electron barrier": {"bar": "missed, with an error in a change of substrate of 0.63 eV, against a bar of 0.40 and 1.31 for predicting no change", "least_change_taken_as_resolved": "0.65 eV"}, "hole barrier": {"bar": "missed, with an error in a change of substrate of 0.80 eV, against a bar of 0.40 and 1.71 for predicting no change", "least_change_taken_as_resolved": "0.8 eV"}}, "failed": {"a barrier's change between two metals on one substrate": "an error of 0.44 eV, against a bar of 0.40 and 0.38 for predicting no change", "work of separation": "an error in a change of 1.04 J/m², against a bar of 0.45 and 0.54 for predicting no change"}}, "known_limit": "Against measurements of liquid metals on crystals with a gap, this method's works of separation did worse than predicting no change. They are those of ideal, clean faces, and can be many times the measured ones, above all on diamond, SiC and nitrides.", "warnings": ["Nothing tests how far the two crystals would react in time, or whether this interface could be grown. Other faces, endings or oxygen contents can give very different values."], "caution": "Some of these results are doubtful; see the notes after them.", "substrate": {"formula": "HfO2", "space_group": "Pca2_1", "lattice_lengths_A": [5.223, 5.015, 5.037], "face": "(100)", "cells_in_the_ending": 1, "outer_planes_before_relaxing": "O, O at 0.5 Å, Hf at 1.1 Å, Hf at 1.4 Å (the cut goes through a plane of O₂, and leaves it partly filled, with O)", "on_the_relaxed_bare_face": "each element's outermost atom lies at a depth of 0.0 Å for O and 0.9 Å for Hf", "hse06_gap_eV": 6.04, "r2scan_rvv10_gap_without_spin_orbit_coupling_eV": 4.95, "spin_orbit_coupling_included": true, "bare_ionisation_energy_eV": 8.76, "bare_electron_affinity_eV": 2.72}, "film": {"formula": "ZrRu", "space_group": "Pm-3m", "lattice_lengths_A": [3.254, 3.254, 3.254], "face": "(100)", "cells_in_the_ending": 1, "outer_planes_before_relaxing": "Zr, Ru at 1.6 Å", "on_the_relaxed_bare_face": "each element's outermost atom lies at a depth of 0.0 Å for Zr and 1.6 Å for Ru", "note": "The lattice lengths are the unstrained crystal's, and the bare levels the strained film's.", "bare_work_function_eV": 4.35}, "fit": "5 cells of ZrRu(100) on 2 of HfO₂(100), with [012] along [011], in 50.5 Å² and 124 atoms; the film is strained by −2.1% and −2.5% in the plane and +1.3% along its normal", "values": {"electron_barrier_eV": 1.24, "hole_barrier_eV": 4.8, "work_of_separation_J_per_m2": 2.51, "shortest_distance_across_A": 2.11, "interface_dipole_eV": 0.39}, "standard_errors": {}, "definitions": {"electron_barrier_eV": "The substrate's conduction edge less the Fermi level.", "hole_barrier_eV": "The Fermi level less the substrate's valence edge.", "work_of_separation_J_per_m2": "The energy to part the interface into two relaxed slabs, with the film still strained.", "shortest_distance_across_A": "The shortest distance between an atom of the substrate and one of the film.", "interface_dipole_eV": "How far joining raises the film's levels against the substrate's, from where a common vacuum level puts them."}, "search": ["the learned potential PET-MAD, with D3's dispersion, relaxed 32 placings of 2 pairs of endings, and has a work of separation of 2.66 J/m² for this one", "HfO₂ ends, before relaxing and in one cell of its face, in O, O at 0.5 Å, Hf at 1.1 Å, Hf at 1.4 Å (the cut goes through a plane of O₂, and leaves it partly filled, with O)", "ZrRu ends, before relaxing and in one cell of its face, in Zr, Ru at 1.6 Å"], "other_endings": ["in the same DFT with ZrRu ending in Ru, Zr at 1.6 Å, which ranks 0.61 J/m² behind: electron barrier 2.13 eV, hole barrier 3.91 eV, dipole −0.89 eV and work of separation 1.90 J/m², with a bare work function of 3.97 eV for ZrRu and Ru–O nearest across (its joined cell's furthest atom, of O, moved 0.76 Å)"], "bonding": "shortest distance across 2.11 Å (Zr–O, the film's atom first); contacts within 1.17 times their covalent radii and 0.7 Å of both atoms' shortest: Zr–O 13.9 per nm² at 2.11–2.47 Å", "structure": {"cell_A": [[5.015, 5.037, 0.0], [-5.015, 5.037, 0.0], [0.0, 0.0, 44.8]], "symbols": "O O Hf Hf O O O O Hf Hf O O O O Hf Hf O O O O Hf Hf O O O O Hf Hf O O O O Hf Hf O O O O Hf Hf O O O O Hf Hf O O O O Hf Hf O O O O Hf Hf O O O O Hf Hf O O O O Hf Hf O O O O Hf Hf O O O O Hf Hf O O Ru Zr Ru Zr Ru Zr Ru Zr Ru Zr Ru Zr Ru Zr Ru Zr Ru Zr Ru Zr Ru Zr Ru Zr Ru Zr Ru Zr Ru Zr Ru Zr Ru Zr Ru Zr Ru Zr Ru Zr", "substrate_atoms": 84, "positions_from_the_learned_potential_A": [[0.01, 8.85, 6.94], [-2.55, 6.16, 7.12], [1.2, 2.53, 7.87], [-1.22, 4.99, 8.05], [2.72, 3.43, 8.74], [0.08, 1.29, 8.99], [0.11, 3.79, 9.53], [-2.28, 5.88, 9.86], [-1.2, 7.55, 10.46], [-3.84, 5.01, 10.79], [2.18, 3.27, 11.36], [-0.18, 6.3, 11.78], [-0.19, 8.81, 12.09], [-2.87, 5.73, 12.57], [1.17, 2.52, 13.09], [-1.17, 5.04, 13.43], [2.87, 3.21, 13.95], [0.2, 1.26, 14.49], [0.2, 3.78, 14.65], [-2.15, 5.73, 15.18], [-1.17, 7.56, 15.7], [-3.85, 5.04, 16.04], [2.15, 3.21, 16.56], [-0.2, 6.3, 17.1], [-0.2, 8.82, 17.26], [-2.87, 5.73, 17.8], [1.17, 2.52, 18.31], [-1.17, 5.04, 18.65], [2.87, 3.21, 19.17], [0.19, 1.26, 19.73], [0.21, 3.77, 19.91], [-2.18, 5.77, 20.46], [-1.2, 7.56, 20.91], [-3.87, 5.06, 21.27], [2.18, 3.25, 21.91], [-0.16, 6.29, 22.26], [-0.2, 8.81, 22.59], [-2.91, 5.78, 23.23], [1.07, 2.53, 23.64], [-1.12, 5.15, 23.82], [2.6, 3.44, 24.69], [-0.27, 1.48, 24.84], [0.01, 3.82, 6.94], [2.46, 6.16, 7.12], [1.2, 7.57, 7.87], [3.79, 4.99, 8.05], [-2.29, 3.43, 8.74], [0.08, 6.32, 8.99], [0.11, 8.83, 9.53], [2.74, 5.88, 9.86], [-1.2, 2.52, 10.46], [1.18, 5.01, 10.79], [-2.84, 3.27, 11.36], [-0.18, 1.26, 11.78], [-0.19, 3.77, 12.09], [2.15, 5.73, 12.57], [1.17, 7.56, 13.09], [3.85, 5.04, 13.43], [-2.15, 3.21, 13.95], [0.2, 6.3, 14.49], [0.2, 8.82, 14.65], [2.87, 5.73, 15.18], [-1.17, 2.52, 15.7], [1.17, 5.04, 16.04], [-2.87, 3.21, 16.56], [-0.2, 1.26, 17.1], [-0.2, 3.78, 17.26], [2.15, 5.73, 17.8], [1.17, 7.56, 18.31], [3.85, 5.04, 18.65], [-2.15, 3.21, 19.17], [0.18, 6.29, 19.72], [0.2, 8.82, 19.94], [2.84, 5.75, 20.45], [-1.17, 2.51, 20.91], [1.16, 5.0, 21.24], [-2.81, 3.3, 21.85], [-0.19, 1.26, 22.3], [-0.24, 3.78, 22.57], [2.13, 5.75, 23.12], [1.21, 7.53, 23.45], [3.8, 4.98, 23.85], [-2.52, 3.27, 24.79], [-0.19, 6.77, 24.83], [-0.93, 8.58, 37.86], [0.07, 0.52, 36.55], [-0.93, 8.58, 34.8], [0.07, 0.53, 33.22], [-0.93, 8.58, 31.56], [0.07, 0.53, 29.96], [-0.94, 8.58, 28.27], [0.06, 0.58, 26.74], [1.07, 2.53, 37.86], [2.08, 4.55, 36.55], [1.07, 2.54, 34.8], [2.08, 4.56, 33.22], [1.07, 2.54, 31.55], [2.06, 4.56, 29.91], [1.09, 2.55, 28.25], [1.92, 4.45, 26.54], [0.07, 5.56, 37.86], [1.07, 7.57, 36.55], [0.07, 5.56, 34.8], [1.07, 7.58, 33.22], [0.07, 5.56, 31.56], [1.08, 7.58, 29.93], [0.06, 5.57, 28.26], [1.09, 7.67, 26.54], [-2.94, 4.55, 37.86], [-1.94, 6.56, 36.55], [-2.94, 4.55, 34.8], [-1.93, 6.57, 33.22], [-2.94, 4.56, 31.56], [-1.93, 6.57, 29.92], [-2.92, 4.57, 28.26], [-1.71, 6.62, 26.55], [3.08, 6.56, 37.86], [-0.93, 3.54, 36.55], [3.08, 6.57, 34.8], [-0.93, 3.55, 33.22], [3.08, 6.57, 31.55], [-0.94, 3.55, 29.89], [3.06, 6.56, 28.25], [-1.07, 3.47, 26.42]], "relaxed_positions_A": [[0.01, 8.85, 6.94], [-2.55, 6.16, 7.12], [1.2, 2.53, 7.87], [-1.22, 4.99, 8.05], [2.72, 3.43, 8.74], [0.08, 1.29, 8.99], [0.11, 3.79, 9.53], [-2.28, 5.88, 9.86], [-1.2, 7.55, 10.46], [-3.84, 5.01, 10.79], [2.18, 3.27, 11.36], [-0.18, 6.3, 11.78], [-0.19, 8.81, 12.09], [-2.87, 5.73, 12.57], [1.17, 2.52, 13.09], [-1.17, 5.04, 13.43], [2.87, 3.21, 13.95], [0.2, 1.26, 14.49], [0.2, 3.78, 14.65], [-2.15, 5.73, 15.18], [-1.17, 7.56, 15.7], [-3.85, 5.04, 16.04], [2.15, 3.21, 16.56], [-0.2, 6.3, 17.1], [-0.2, 8.82, 17.26], [-2.87, 5.73, 17.8], [1.17, 2.52, 18.31], [-1.17, 5.04, 18.65], [2.87, 3.21, 19.17], [0.2, 1.26, 19.69], [0.21, 3.78, 19.88], [-2.17, 5.75, 20.43], [-1.18, 7.56, 20.93], [-3.84, 5.05, 21.3], [2.18, 3.23, 21.84], [-0.2, 6.26, 22.24], [-0.21, 8.8, 22.54], [-2.94, 5.71, 23.22], [1.08, 2.52, 23.62], [-1.16, 5.02, 23.83], [2.64, 3.39, 24.57], [-0.17, 1.43, 24.85], [0.01, 3.82, 6.94], [2.46, 6.16, 7.12], [1.2, 7.57, 7.87], [3.79, 4.99, 8.05], [-2.29, 3.43, 8.74], [0.08, 6.32, 8.99], [0.11, 8.83, 9.53], [2.74, 5.88, 9.86], [-1.2, 2.52, 10.46], [1.18, 5.01, 10.79], [-2.84, 3.27, 11.36], [-0.18, 1.26, 11.78], [-0.19, 3.77, 12.09], [2.15, 5.73, 12.57], [1.17, 7.56, 13.09], [3.85, 5.04, 13.43], [-2.15, 3.21, 13.95], [0.2, 6.3, 14.49], [0.2, 8.82, 14.65], [2.87, 5.73, 15.18], [-1.17, 2.52, 15.7], [1.17, 5.04, 16.04], [-2.87, 3.21, 16.56], [-0.2, 1.26, 17.1], [-0.2, 3.78, 17.26], [2.15, 5.73, 17.8], [1.17, 7.56, 18.31], [3.85, 5.04, 18.65], [-2.15, 3.21, 19.17], [0.19, 6.29, 19.68], [0.21, 8.83, 19.91], [2.85, 5.74, 20.42], [-1.16, 2.52, 20.93], [1.18, 5.01, 21.27], [-2.81, 3.28, 21.84], [-0.2, 1.24, 22.25], [-0.2, 3.76, 22.52], [2.09, 5.73, 23.1], [1.13, 7.52, 23.5], [3.79, 4.98, 23.84], [-2.38, 3.18, 24.69], [-0.13, 6.56, 24.88], [-0.84, 8.38, 37.83], [0.17, 0.32, 36.53], [-0.84, 8.39, 34.77], [0.17, 0.33, 33.19], [-0.84, 8.39, 31.5], [0.17, 0.33, 29.9], [-0.84, 8.37, 28.22], [0.1, 0.36, 26.65], [1.17, 2.34, 37.83], [2.17, 4.35, 36.53], [1.17, 2.34, 34.77], [2.17, 4.36, 33.19], [1.17, 2.34, 31.5], [2.17, 4.36, 29.86], [1.2, 2.34, 28.21], [2.03, 4.22, 26.48], [0.16, 5.36, 37.83], [1.17, 7.38, 36.53], [0.17, 5.36, 34.77], [1.17, 7.38, 33.19], [0.17, 5.36, 31.5], [1.17, 7.38, 29.87], [0.16, 5.34, 28.22], [1.17, 7.49, 26.53], [-2.84, 4.35, 37.83], [-1.84, 6.37, 36.53], [-2.84, 4.36, 34.77], [-1.84, 6.38, 33.19], [-2.84, 4.36, 31.51], [-1.84, 6.36, 29.88], [-2.84, 4.37, 28.22], [-1.59, 6.33, 26.61], [3.17, 6.37, 37.83], [-0.84, 3.35, 36.53], [3.18, 6.37, 34.77], [-0.84, 3.35, 33.19], [3.17, 6.37, 31.5], [-0.84, 3.34, 29.83], [3.15, 6.36, 28.23], [-0.95, 3.23, 26.33]], "largest_force_eV_per_A": 0.077}, "notes_on_the_results": {"warnings": ["HfO₂'s bare levels, and so the dipole, are those of its partly filled plane, and may be far from a real surface's. So may the line-up, where the crystals hardly bond."]}, "run_times": ["structure search with the learned potential PET-MAD and D3 (124 atoms): 269 s on 16 vCPUs (AMD EPYC).", "r²SCAN+rVV10 potentials and edges of a bulk crystal in our DFT code (12 atoms): 10 s on 16 vCPUs (Intel Xeon).", "HSE06 band edges of a bulk crystal in our DFT code (12 atoms): 11 s on 16 vCPUs (AMD EPYC).", "r²SCAN+rVV10 relaxation of a slab in our DFT code, 6 runs (40 to 124 atoms): 57 to 820 s each on 16 vCPUs (AMD EPYC).", "r²SCAN+rVV10 single point of a slab in our DFT code, 2 runs (124 atoms): 261 to 288 s each on 60 vCPUs (AMD EPYC, Intel Xeon).", "r²SCAN+rVV10 single point of a slab in our DFT code, 3 runs (40 to 84 atoms): 67 to 255 s each on 16 vCPUs (AMD EPYC, Intel Xeon)."]}